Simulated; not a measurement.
{"material": "P4₂/mnm MoO₂(100) on F-43m GaSb(110)", "family": "metals on semiconductors and insulators", "design": {"substrate": "GaSb", "film": "MoO2 P4_2/mnm", "fit": 1}, "method": "One abrupt interface between two stoichiometric slabs in vacuum, at 0 K, with the film strained to the substrate. Indices are on the axes of each space group's standard setting. Each crystal was relaxed beforehand in r²SCAN+rVV10 in VASP. The learned potential PET-MAD ranked its faces and endings, and with D3 chose the arrangement, and but for magnetic metals and some other magnets set the film's thinning and inner displacements and each slab's far face, which DFT holds as they are. r²SCAN+rVV10 in our DFT code (PAW, 480 eV, dipole correction) relaxed up to 6 Å on each side of the interface, and the same atoms of each slab alone, for up to three pairs of endings. The values are those of the pair with the highest work of separation less the cost of its two cuts, which is the potential's less what the bare slabs gain in DFT. Band edges are those of the unstrained bulk crystals in HSE06, plus any spin–orbit shift from r²SCAN in VASP, lined up by the atoms' potentials in each slab's middle, and followed to the interface along any field there.", "check_against_measurements": {"summary": "The barriers were compared with published measurements on 249 pairs, whatever face was measured and with a pair's two barriers related by its measured gap, and were 0.45 eV off for electrons and 0.53 for holes (root mean square), with the largest misses on wide gaps. Their differences between two substrates under one metal beat predicting none, though for electrons only narrowly without the gaps of over 5 eV, but those between two metals on one substrate didn't: they were 0.44 eV off against 0.38, though 70% of those measured at 0.2 eV or more had the right sign. The works were compared with those of 62 pairs, mostly from liquid drops on ceramics or glass and then raised by 28% (the median by which the solid metals' calculated surface energies exceed their liquids' measured surface tensions), and were 0.76 J/m² too high on average, most of all on nitrides, SiC and diamond, and their differences were worse than predicting none (1.04 against 0.54 J/m²). The dipole is unchecked. Where two metals' barriers were calculated to differ by 0.65 eV or more, the measured difference was typically a third of that, so a ranking of metals is the calculation's, and may not hold in real contacts. The 25 electron barriers that were calculated at 0.6 eV or less, with 1.5 eV or more for holes, were 0.5 eV too low on average. About a fifth of the library was added after this comparison: most of its magnets, ordered alloys and semimetals, every crystal of over 24 atoms, and those with Pr, Nd or a noble gas. Eleven electron barriers with those metals, seven of them Cr's, were then 0.77 eV off, or 0.43 without Cr on BN, which was 2.2 eV too low. Three more were stopped unfinished.", "properties": {"electron barrier": {"bar": "missed, with an error in a change of substrate of 0.63 eV, against a bar of 0.40 and 1.31 for predicting no change", "least_change_taken_as_resolved": "0.65 eV"}, "hole barrier": {"bar": "missed, with an error in a change of substrate of 0.80 eV, against a bar of 0.40 and 1.71 for predicting no change", "least_change_taken_as_resolved": "0.8 eV"}}, "failed": {"a barrier's change between two metals on one substrate": "an error of 0.44 eV, against a bar of 0.40 and 0.38 for predicting no change", "work of separation": "an error in a change of 1.04 J/m², against a bar of 0.45 and 0.54 for predicting no change"}}, "known_limit": "Against measurements of liquid metals on crystals with a gap, this method's works of separation did worse than predicting no change. They are those of ideal, clean faces, and can be many times the measured ones, above all on diamond, SiC and nitrides. Our DFT code often warns that a k-mesh, which is shifted off Γ, lacks the crystal's symmetry. For 107 bulk crystals with that warning, the HSE06 gaps were within 0.1 eV of VASP's. Its effect on the slabs is untested.", "warnings": ["MoO₂ is taken to have no magnetic order, and so has no spin here, whether or not r²SCAN would give it a moment.", "Nothing tests how far the two crystals would react in time, or whether this interface could be grown. Other faces, endings or oxygen contents can give very different values."], "caution": "Some of these results are doubtful; see the notes after them.", "substrate": {"formula": "GaSb", "space_group": "F-43m", "lattice_lengths_A": [6.11, 6.11, 6.11], "face": "(110)", "cells_in_the_ending": 1, "outer_planes_before_relaxing": "GaSb, GaSb at 2.2 Å", "on_the_relaxed_bare_face": "each element's outermost atom lies at a depth of 0.0 Å for Sb and 0.8 Å for Ga", "hse06_gap_eV": 0.61, "r2scan_rvv10_gap_without_spin_orbit_coupling_eV": 0.49, "spin_orbit_coupling_included": true, "bare_ionisation_energy_eV": 4.57, "bare_electron_affinity_eV": 3.96}, "film": {"formula": "MoO2", "space_group": "P4_2/mnm", "lattice_lengths_A": [4.912, 4.912, 2.706], "face": "(100)", "cells_in_the_ending": 1, "outer_planes_before_relaxing": "O, Mo at 1.1 Å, O at 2.1 Å, O at 2.5 Å", "on_the_relaxed_bare_face": "each element's outermost atom lies at a depth of 0.0 Å for O and 1.2 Å for Mo", "note": "The lattice lengths are the unstrained crystal's, and the bare levels the strained film's.", "bare_work_function_eV": 4.84}, "fit": "8 cells of MoO₂(100) on 4 of GaSb(110), with [012] along [1-1-2], in 105.6 Å² and 208 atoms; the film is strained by +4.3% and −4.8% in the plane and +1.0% along its normal", "values": {"electron_barrier_eV": 0.59, "hole_barrier_eV": 0.03, "work_of_separation_J_per_m2": 0.8, "shortest_distance_across_A": 1.89, "interface_dipole_eV": 0.3}, "standard_errors": {}, "definitions": {"electron_barrier_eV": "The substrate's conduction edge less the Fermi level.", "hole_barrier_eV": "The Fermi level less the substrate's valence edge.", "work_of_separation_J_per_m2": "The energy to part the interface into two relaxed slabs, with the film still strained.", "shortest_distance_across_A": "The shortest distance between an atom of the substrate and one of the film.", "interface_dipole_eV": "How far joining raises the film's levels against the substrate's, from where a common vacuum level puts them."}, "search": ["the learned potential PET-MAD, with D3's dispersion, relaxed 32 placings, and has a work of separation of 0.52 J/m² for this one", "GaSb ends, before relaxing and in one cell of its face, in GaSb, GaSb at 2.2 Å", "MoO₂ ends, before relaxing and in one cell of its face, in O, Mo at 1.1 Å, O at 2.1 Å, O at 2.5 Å"], "other_endings": [], "bonding": "shortest distance across 1.89 Å (O–Ga, the film's atom first); contacts within 1.17 times their covalent radii and 0.7 Å of both atoms' shortest: O–Ga 3.8 per nm² at 1.89–1.95 Å, O–Sb 1.9 per nm² at 2.07–2.10 Å, Mo–Sb 1.9 per nm² at 2.80–2.95 Å", "structure": {"cell_A": [[4.32, 6.11, 0.0], [-12.961, 6.11, 0.0], [0.0, 0.0, 50.4]], "symbols": "Ga Sb Ga Sb Ga Sb Ga Sb Ga Sb Ga Sb Ga Sb Ga Sb Ga Sb Ga Sb Ga Sb Ga Sb Ga Sb Ga Sb Ga Sb Ga Sb Ga Sb Ga Sb Ga Sb Ga Sb Ga Sb Ga Sb Ga Sb Ga Sb Ga Sb Ga Sb Ga Sb Ga Sb Ga Sb Ga Sb Ga Sb Ga Sb Ga Sb Ga Sb Ga Sb Ga Sb Ga Sb Ga Sb Ga Sb Ga Sb Ga Sb Ga Sb Ga Sb Ga Sb O Mo O O Mo O O Mo O O Mo O O Mo O O Mo O O Mo O O Mo O O Mo O O Mo O O Mo O O Mo O O Mo O O Mo O O Mo O O Mo O O Mo O O Mo O O Mo O O Mo O O Mo O O Mo O O Mo O O Mo O O Mo O O Mo O O Mo O O Mo O O Mo O O Mo O O Mo O O Mo O O Mo O O Mo O O Mo O O Mo O O Mo O O Mo O O Mo O O Mo O", "substrate_atoms": 88, "positions_from_the_learned_potential_A": [[-4.33, 6.57, 8.25], [-6.49, 7.85, 7.47], [-6.48, 9.14, 9.81], [-8.64, 4.57, 9.94], [-8.64, 6.12, 12.08], [-6.48, 7.66, 12.05], [-6.48, 9.16, 14.23], [-8.64, 10.69, 14.23], [-8.64, 6.11, 16.39], [-6.48, 7.64, 16.39], [-6.48, 9.16, 18.55], [-8.64, 10.69, 18.55], [-8.64, 6.11, 20.71], [-6.48, 7.64, 20.71], [-6.48, 9.16, 22.87], [-8.64, 10.69, 22.87], [-8.69, 6.05, 25.1], [-6.55, 7.59, 25.03], [-6.57, 9.01, 27.25], [-8.54, 10.85, 27.23], [-8.9, 4.97, 29.9], [-6.68, 7.02, 29.23], [-0.01, 6.57, 8.25], [-2.17, 7.85, 7.47], [-2.16, 9.14, 9.81], [-4.32, 4.57, 9.94], [-4.32, 6.12, 12.08], [-2.16, 7.66, 12.05], [-6.48, 3.05, 14.23], [-8.64, 4.58, 14.23], [-4.32, 6.11, 16.39], [-2.16, 7.64, 16.39], [-2.16, 9.16, 18.55], [-8.64, 4.58, 18.55], [-4.32, 6.11, 20.71], [-2.16, 7.64, 20.71], [-6.48, 3.05, 22.87], [-8.64, 4.58, 22.87], [-4.38, 6.1, 25.03], [-2.19, 7.58, 24.96], [-2.23, 9.0, 27.14], [-8.68, 4.38, 27.27], [-4.17, 5.81, 29.37], [-2.22, 7.51, 29.26], [-8.65, 6.57, 8.25], [-10.81, 7.85, 7.47], [-10.8, 9.14, 9.81], [-8.64, 10.68, 9.94], [0.0, 0.01, 12.08], [-10.8, 7.66, 12.05], [-10.8, 9.16, 14.23], [0.0, 4.58, 14.23], [0.0, 0.0, 16.39], [-10.8, 7.64, 16.39], [2.16, 3.05, 18.55], [0.0, 4.58, 18.55], [0.0, 0.0, 20.71], [-10.8, 7.64, 20.71], [-10.8, 9.16, 22.87], [0.0, 4.58, 22.87], [-12.91, 6.14, 25.01], [-10.77, 7.69, 25.07], [2.22, 3.38, 27.1], [-0.01, 4.68, 27.12], [0.19, 0.68, 28.99], [-10.28, 7.53, 28.7], [-0.01, 0.46, 8.25], [-2.17, 1.74, 7.47], [-2.16, 3.03, 9.81], [0.0, 4.57, 9.94], [0.0, 6.12, 12.08], [-2.16, 1.55, 12.05], [-2.16, 3.05, 14.23], [-4.32, 4.58, 14.23], [-0.0, 6.11, 16.39], [-2.16, 1.53, 16.39], [-2.16, 3.05, 18.55], [-4.32, 4.58, 18.55], [-0.0, 6.11, 20.71], [-2.16, 1.53, 20.71], [-2.16, 3.05, 22.87], [-4.32, 4.58, 22.87], [0.03, 6.16, 24.98], [-2.12, 1.55, 25.03], [-2.17, 3.13, 27.16], [-4.43, 4.48, 27.12], [0.05, 6.26, 29.24], [-2.13, 1.91, 29.46], [-0.11, 4.09, 42.93], [-1.53, 3.95, 41.65], [0.6, 0.88, 40.84], [-1.26, 2.71, 40.3], [0.36, 2.06, 39.21], [-0.7, 0.64, 38.26], [0.09, 3.32, 37.8], [-1.53, 3.96, 36.77], [-12.35, 6.87, 35.74], [-1.25, 2.75, 35.33], [0.23, 2.0, 34.27], [-0.78, 0.57, 33.16], [0.03, 3.27, 32.6], [-1.78, 3.9, 31.68], [-12.26, 6.2, 30.73], [-2.81, 3.32, 42.93], [-4.23, 3.19, 41.65], [2.22, 6.23, 40.84], [-3.96, 1.95, 40.3], [-2.34, 1.3, 39.21], [0.92, 5.99, 38.26], [-2.61, 2.56, 37.8], [-4.23, 3.19, 36.77], [2.25, 6.12, 35.75], [-3.96, 1.88, 35.23], [-2.22, 1.34, 34.32], [0.92, 6.06, 33.27], [-2.62, 2.55, 32.84], [-4.21, 3.4, 31.94], [2.42, 5.07, 30.52], [2.59, 4.85, 42.93], [1.17, 4.71, 41.65], [-9.66, 7.75, 40.84], [1.44, 3.48, 40.3], [-9.9, 8.94, 39.21], [-10.96, 7.52, 38.26], [2.79, 4.09, 37.8], [1.17, 4.72, 36.77], [-9.67, 7.65, 35.82], [1.42, 3.37, 35.23], [-9.75, 8.89, 34.38], [-10.98, 7.52, 33.37], [2.75, 3.9, 32.88], [1.23, 4.76, 31.98], [-9.91, 7.83, 30.78], [-7.67, 11.72, 42.93], [3.87, 5.48, 41.65], [-6.96, 8.52, 40.84], [-8.82, 10.35, 40.3], [-7.2, 9.7, 39.21], [-8.26, 8.28, 38.26], [-7.47, 10.96, 37.8], [3.87, 5.49, 36.77], [-6.93, 8.42, 35.77], [-8.81, 10.35, 35.34], [-7.32, 9.61, 34.3], [-8.29, 8.18, 33.24], [-7.48, 10.89, 32.75], [3.71, 5.3, 31.92], [-6.92, 8.34, 30.83], [-6.59, 7.14, 42.93], [-8.01, 7.01, 41.65], [-5.88, 3.94, 40.84], [-7.74, 5.77, 40.3], [-6.12, 5.12, 39.21], [-7.18, 3.7, 38.26], [-6.39, 6.38, 37.8], [-8.02, 7.01, 36.77], [-5.86, 3.86, 35.75], [-7.72, 5.84, 35.32], [-6.25, 5.11, 34.25], [-7.21, 3.66, 33.23], [-6.42, 6.4, 32.63], [-8.25, 6.96, 31.72], [-5.75, 3.7, 30.89], [-9.29, 6.38, 42.93], [-10.71, 6.24, 41.65], [-4.26, 9.28, 40.84], [-10.44, 5.0, 40.3], [-8.82, 4.36, 39.21], [-5.56, 9.04, 38.26], [-9.09, 5.61, 37.8], [-10.72, 6.25, 36.77], [-4.24, 9.2, 35.8], [-6.12, 11.03, 35.26], [-8.67, 4.38, 34.35], [-5.54, 9.1, 33.38], [-9.12, 5.59, 32.9], [-10.62, 6.33, 31.93], [-4.37, 9.35, 30.77], [-3.89, 7.9, 42.93], [-5.31, 7.77, 41.65], [-3.18, 4.7, 40.84], [-5.04, 6.53, 40.3], [-3.42, 5.88, 39.21], [-4.48, 4.46, 38.26], [-3.69, 7.14, 37.8], [-5.31, 7.78, 36.77], [-3.15, 4.62, 35.78], [-5.03, 6.48, 35.22], [-3.25, 5.92, 34.31], [-4.47, 4.54, 33.39], [-3.68, 7.1, 32.81], [-5.21, 7.97, 31.91], [-3.41, 4.77, 30.76], [-1.19, 8.67, 42.93], [-2.61, 8.53, 41.65], [-0.48, 5.46, 40.84], [-2.34, 7.3, 40.3], [-0.72, 6.65, 39.21], [-1.78, 5.23, 38.26], [-0.99, 7.9, 37.8], [-2.61, 8.54, 36.77], [-0.45, 5.36, 35.72], [-2.31, 7.36, 35.31], [-0.85, 6.6, 34.24], [-1.81, 5.19, 33.12], [-1.0, 7.93, 32.64], [-2.79, 8.53, 31.73], [-0.26, 5.06, 30.71]], "relaxed_positions_A": [[-4.33, 6.57, 8.25], [-6.49, 7.85, 7.47], [-6.48, 9.14, 9.81], [-8.64, 4.57, 9.94], [-8.64, 6.12, 12.08], [-6.48, 7.66, 12.05], [-6.48, 9.16, 14.23], [-8.64, 10.69, 14.23], [-8.64, 6.11, 16.39], [-6.48, 7.64, 16.39], [-6.48, 9.16, 18.55], [-8.64, 10.69, 18.55], [-8.64, 6.11, 20.71], [-6.48, 7.64, 20.71], [-6.48, 9.16, 22.87], [-8.64, 10.69, 22.87], [-8.66, 6.08, 25.08], [-6.51, 7.63, 25.02], [-6.46, 9.1, 27.21], [-8.55, 10.8, 27.18], [-8.66, 4.96, 29.9], [-6.7, 7.14, 29.1], [-0.01, 6.57, 8.25], [-2.17, 7.85, 7.47], [-2.16, 9.14, 9.81], [-4.32, 4.57, 9.94], [-4.32, 6.12, 12.08], [-2.16, 7.66, 12.05], [-6.48, 3.05, 14.23], [-8.64, 4.58, 14.23], [-4.32, 6.11, 16.39], [-2.16, 7.64, 16.39], [-2.16, 9.16, 18.55], [-8.64, 4.58, 18.55], [-4.32, 6.11, 20.71], [-2.16, 7.64, 20.71], [-6.48, 3.05, 22.87], [-8.64, 4.58, 22.87], [-4.36, 6.09, 25.02], [-2.17, 7.57, 24.95], [-2.23, 9.02, 27.09], [-8.61, 4.48, 27.24], [-4.24, 5.85, 29.35], [-2.26, 7.5, 29.21], [-8.65, 6.57, 8.25], [-10.81, 7.85, 7.47], [-10.8, 9.14, 9.81], [-8.64, 10.68, 9.94], [0.0, 0.01, 12.08], [-10.8, 7.66, 12.05], [-10.8, 9.16, 14.23], [0.0, 4.58, 14.23], [0.0, 0.0, 16.39], [-10.8, 7.64, 16.39], [2.16, 3.05, 18.55], [0.0, 4.58, 18.55], [0.0, 0.0, 20.71], [-10.8, 7.64, 20.71], [-10.8, 9.16, 22.87], [0.0, 4.58, 22.87], [-12.89, 6.14, 25.0], [-10.76, 7.71, 25.07], [2.2, 3.34, 27.13], [-0.02, 4.68, 27.16], [0.19, 0.62, 28.89], [-10.24, 7.47, 28.72], [-0.01, 0.46, 8.25], [-2.17, 1.74, 7.47], [-2.16, 3.03, 9.81], [0.0, 4.57, 9.94], [0.0, 6.12, 12.08], [-2.16, 1.55, 12.05], [-2.16, 3.05, 14.23], [-4.32, 4.58, 14.23], [0.0, 6.11, 16.39], [-2.16, 1.53, 16.39], [-2.16, 3.05, 18.55], [-4.32, 4.58, 18.55], [0.0, 6.11, 20.71], [-2.16, 1.53, 20.71], [-2.16, 3.05, 22.87], [-4.32, 4.58, 22.87], [0.04, 6.14, 24.99], [-2.11, 1.55, 25.05], [-2.18, 3.11, 27.2], [-4.43, 4.48, 27.12], [0.03, 6.29, 29.25], [-2.12, 1.85, 29.53], [-0.22, 4.11, 42.93], [-1.65, 3.98, 41.65], [0.48, 0.91, 40.84], [-1.38, 2.74, 40.3], [0.25, 2.09, 39.21], [-0.82, 0.67, 38.26], [-0.02, 3.35, 37.8], [-1.65, 3.98, 36.77], [-12.47, 6.9, 35.74], [-1.39, 2.75, 35.34], [0.08, 2.02, 34.26], [-0.87, 0.59, 33.14], [-0.08, 3.3, 32.63], [-1.98, 3.89, 31.65], [-12.27, 6.1, 30.65], [-2.92, 3.35, 42.93], [-4.35, 3.21, 41.65], [2.1, 6.25, 40.84], [-4.08, 1.97, 40.3], [-2.45, 1.33, 39.21], [0.8, 6.02, 38.26], [-2.72, 2.58, 37.8], [-4.35, 3.22, 36.77], [2.14, 6.15, 35.75], [-4.07, 1.9, 35.23], [-2.33, 1.36, 34.29], [0.79, 6.07, 33.28], [-2.77, 2.57, 32.85], [-4.37, 3.42, 31.94], [2.31, 4.8, 30.55], [2.48, 4.88, 42.93], [1.05, 4.74, 41.65], [-9.78, 7.78, 40.84], [1.32, 3.5, 40.3], [-10.01, 8.96, 39.21], [-11.08, 7.54, 38.26], [2.68, 4.11, 37.8], [1.05, 4.75, 36.77], [-9.75, 7.68, 35.8], [1.3, 3.4, 35.24], [-9.87, 8.94, 34.36], [-11.12, 7.56, 33.38], [2.63, 4.01, 32.89], [1.03, 4.76, 31.96], [-10.04, 7.86, 30.78], [-7.78, 11.75, 42.93], [3.75, 5.5, 41.65], [-7.08, 8.54, 40.84], [-8.94, 10.38, 40.3], [-7.31, 9.73, 39.21], [-8.38, 8.31, 38.26], [-7.58, 10.98, 37.8], [3.75, 5.51, 36.77], [-7.07, 8.43, 35.76], [-8.94, 10.37, 35.36], [-7.46, 9.62, 34.29], [-8.42, 8.22, 33.23], [-7.68, 10.91, 32.77], [3.63, 5.37, 31.85], [-7.08, 8.28, 30.78], [-6.7, 7.17, 42.93], [-8.13, 7.03, 41.65], [-6.0, 3.96, 40.84], [-7.86, 5.79, 40.3], [-6.23, 5.15, 39.21], [-7.3, 3.72, 38.26], [-6.5, 6.4, 37.8], [-8.13, 7.04, 36.77], [-6.0, 3.87, 35.74], [-7.86, 5.83, 35.33], [-6.4, 5.12, 34.22], [-7.33, 3.67, 33.22], [-6.59, 6.41, 32.66], [-8.42, 6.96, 31.71], [-5.93, 3.74, 30.93], [-9.4, 6.4, 42.93], [-10.83, 6.27, 41.65], [-4.38, 9.31, 40.84], [-10.56, 5.03, 40.3], [-8.93, 4.38, 39.21], [-5.68, 9.07, 38.26], [-9.2, 5.64, 37.8], [-10.83, 6.27, 36.77], [-4.34, 9.22, 35.78], [-6.24, 11.05, 35.25], [-8.8, 4.39, 34.34], [-5.68, 9.1, 33.36], [-9.26, 5.6, 32.88], [-10.76, 6.39, 31.96], [-4.51, 9.32, 30.7], [-4.0, 7.93, 42.93], [-5.43, 7.79, 41.65], [-3.3, 4.72, 40.84], [-5.16, 6.56, 40.3], [-3.53, 5.91, 39.21], [-4.6, 4.49, 38.26], [-3.8, 7.17, 37.8], [-5.43, 7.8, 36.77], [-3.26, 4.64, 35.77], [-5.15, 6.5, 35.22], [-3.38, 5.93, 34.3], [-4.61, 4.55, 33.39], [-3.83, 7.12, 32.83], [-5.35, 7.96, 31.88], [-3.54, 4.8, 30.75], [-1.3, 8.69, 42.93], [-2.73, 8.56, 41.65], [-0.6, 5.49, 40.84], [-2.46, 7.32, 40.3], [-0.83, 6.67, 39.21], [-1.9, 5.25, 38.26], [-1.1, 7.93, 37.8], [-2.73, 8.57, 36.77], [-0.59, 5.38, 35.72], [-2.44, 7.35, 35.32], [-0.98, 6.61, 34.22], [-1.93, 5.19, 33.14], [-1.18, 7.93, 32.66], [-2.95, 8.52, 31.72], [-0.41, 5.1, 30.73]], "largest_force_eV_per_A": 0.051}, "notes_on_the_results": {"warnings": ["The joined cell has rearranged, moving an atom of Ga in GaSb by 1.3 Å and an atom of O in MoO₂ by 1.4 Å, and another search could end elsewhere.", "Alone, the slab of MoO₂ has rearranged, moving an atom of O by 1.2 Å. Its bare levels are that slab's, and the work is measured against it."]}, "run_times": ["structure search with the learned potential PET-MAD and D3 (208 atoms): 547 s on 16 vCPUs (AMD EPYC).", "r²SCAN+rVV10 potentials and edges of a bulk crystal in our DFT code (2 atoms): 4 s on 16 vCPUs (AMD EPYC).", "HSE06 band edges of a bulk crystal in our DFT code (2 atoms): 8 s on 16 vCPUs (AMD EPYC).", "r²SCAN+rVV10 relaxation of a slab in our DFT code, 3 runs (88 to 208 atoms): 181 to 2,632 s each on 16 vCPUs (Intel Xeon).", "r²SCAN+rVV10 single point of a slab in our DFT code, 3 runs (88 to 208 atoms): 82 to 541 s each on 16 vCPUs (AMD EPYC, Intel Xeon)."]}